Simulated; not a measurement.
{"series": "Selective deposition: each precursor on a layer of Si(nPr)(OMe)₃ [trimethoxy(propyl)silane] on bare TiN(100)", "what_changes": "the precursor", "about": "These values are gathered from the members' own records, and the series may have further members that aren't given here. A pair of members is compared in the methods that have both. The methods disagree on it if two put it in opposite orders, each by more than any stated margin, and it's otherwise too close to tell if one is within that margin. Signs are counted likewise. A percentage is null where the mean size is within the margin. Agreement between methods doesn't show that they're right.", "quantities": [{"quantity": "the whole precursor's adsorption energy on the full layer, in eV", "methods_and_checks": ["Plane-wave PAW DFT on slabs in the DFT code. Learned potentials proposed the structures, r²SCAN+rVV10 converged them, and any other method is a single point on those. Energies have no zero-point terms. Each member has the fastest of its searched reactions, by transition-state theory at 250 °C and 10 Pa, so the sort can change along the series. A product can fall back until its by-product leaves, or until a further step uses it up, which is assumed to take a second. An H atom that splits off an arriving molecule on a metal is assumed not to return. The layer is one packing in a small periodic cell, on an ideal slab, and a missing molecule repeats in every cell. A real layer has a range of gaps, and boundaries and dirt, and can spread aside to make room. A co-reactant can also change it, as by hydrolysing a silane's remaining ligands. So these numbers don't say whether a real film grows. No barrier in a layer has been checked against a measurement. Forty cases on layers were searched again, from another seed and with twice the effort. In r²SCAN+rVV10, 76 bound states moved by 0.06 eV on average (5% of the binding), and three were lower by 0.2 to 0.9 eV. 126 reactions' tops moved by 0.15 eV (13% of their mean distance from the gas's level): 12 were lower by 0.2 to 1.3 eV, and 14 higher by 0.2 to 1.0. So the fastest rate at 250 °C moved over a hundredfold on 17 of 75 faces. Both searches share their potentials and their rules for sites, and can miss the same path. These are calculated steps on ideal slabs, and no forecast of whether or where a film grows, even where the methods agree. A rule that we built on such steps called 22 of 50 published cases of selective deposition rightly (44%), where always saying “no selectivity” gets 25."], "members": [{"member": "Hf(NMe₂)₄ [tetrakis(dimethylamido)hafnium]", "r²SCAN+rVV10": -0.71, "rev-vdW-DF2": -0.55, "optB88-vdW": -0.87}, {"member": "Mo(NtBu)₂(NMe₂)₂ [bis(tert-butylimido)bis(dimethylamido)molybdenum]", "r²SCAN+rVV10": -0.72, "rev-vdW-DF2": -0.61, "optB88-vdW": -0.95}, {"member": "Mo(PhEt)₂ [bis(ethylbenzene)molybdenum]", "r²SCAN+rVV10": -0.63, "rev-vdW-DF2": -0.48, "optB88-vdW": -0.85}, {"member": "Mo(cht)(CO)₃ [tricarbonyl(cycloheptatriene)molybdenum]", "r²SCAN+rVV10": -1.08, "rev-vdW-DF2": -0.61, "optB88-vdW": -1.0}, {"member": "Ru(EtCp)(dmpd) [(2,4-dimethylpentadienyl)(ethylcyclopentadienyl)ruthenium]", "r²SCAN+rVV10": -0.65, "rev-vdW-DF2": -0.55, "optB88-vdW": -0.81}, {"member": "Ru(EtCp)₂ [bis(ethylcyclopentadienyl)ruthenium]", "r²SCAN+rVV10": -0.68, "rev-vdW-DF2": -0.59, "optB88-vdW": -0.85}, {"member": "Ru(PhEt)(Et-chd) [(1-ethyl-1,4-cyclohexadiene)(ethylbenzene)ruthenium]", "r²SCAN+rVV10": -0.69, "rev-vdW-DF2": -0.6, "optB88-vdW": -0.89}, {"member": "Ru(chd)(CO)₃ [tricarbonyl(1,3-cyclohexadiene)ruthenium]", "r²SCAN+rVV10": -0.67, "rev-vdW-DF2": -0.44, "optB88-vdW": -0.72}, {"member": "Ru(dmbd)(CO)₃ [tricarbonyl(2,3-dimethylbutadiene)ruthenium]", "r²SCAN+rVV10": -0.58, "rev-vdW-DF2": -0.49, "optB88-vdW": -0.73}, {"member": "RuCp₂ [bis(cyclopentadienyl)ruthenium]", "r²SCAN+rVV10": -0.49, "rev-vdW-DF2": -0.37, "optB88-vdW": -0.61}]}, {"quantity": "the energy of the fastest reaction's top on the full layer, from the reactants, in eV"}, {"quantity": "the whole precursor's adsorption energy on the layer with one molecule missing, in eV", "methods_and_checks": ["Plane-wave PAW DFT on slabs in the DFT code. Learned potentials proposed the structures, r²SCAN+rVV10 converged them, and any other method is a single point on those. Energies have no zero-point terms. Each member has the fastest of its searched reactions, by transition-state theory at 250 °C and 10 Pa, so the sort can change along the series. A product can fall back until its by-product leaves, or until a further step uses it up, which is assumed to take a second. An H atom that splits off an arriving molecule on a metal is assumed not to return. The layer is one packing in a small periodic cell, on an ideal slab, and a missing molecule repeats in every cell. A real layer has a range of gaps, and boundaries and dirt, and can spread aside to make room. A co-reactant can also change it, as by hydrolysing a silane's remaining ligands. So these numbers don't say whether a real film grows. No barrier in a layer has been checked against a measurement. Forty cases on layers were searched again, from another seed and with twice the effort. In r²SCAN+rVV10, 76 bound states moved by 0.06 eV on average (5% of the binding), and three were lower by 0.2 to 0.9 eV. 126 reactions' tops moved by 0.15 eV (13% of their mean distance from the gas's level): 12 were lower by 0.2 to 1.3 eV, and 14 higher by 0.2 to 1.0. So the fastest rate at 250 °C moved over a hundredfold on 17 of 75 faces. Both searches share their potentials and their rules for sites, and can miss the same path. These are calculated steps on ideal slabs, and no forecast of whether or where a film grows, even where the methods agree. A rule that we built on such steps called 22 of 50 published cases of selective deposition rightly (44%), where always saying “no selectivity” gets 25."], "members": [{"member": "Hf(NMe₂)₄ [tetrakis(dimethylamido)hafnium]", "r²SCAN+rVV10": -1.1, "rev-vdW-DF2": -0.9, "optB88-vdW": -1.28}, {"member": "Mo(NtBu)₂(NMe₂)₂ [bis(tert-butylimido)bis(dimethylamido)molybdenum]", "r²SCAN+rVV10": -1.28, "rev-vdW-DF2": -0.38, "optB88-vdW": -0.91}, {"member": "Mo(PhEt)₂ [bis(ethylbenzene)molybdenum]", "r²SCAN+rVV10": -0.99, "rev-vdW-DF2": -0.81, "optB88-vdW": -1.17}, {"member": "Mo(cht)(CO)₃ [tricarbonyl(cycloheptatriene)molybdenum]", "r²SCAN+rVV10": -2.01, "rev-vdW-DF2": -1.4, "optB88-vdW": -1.81}, {"member": "Ru(EtCp)(dmpd) [(2,4-dimethylpentadienyl)(ethylcyclopentadienyl)ruthenium]", "r²SCAN+rVV10": -1.07, "rev-vdW-DF2": -0.83, "optB88-vdW": -1.19}, {"member": "Ru(EtCp)₂ [bis(ethylcyclopentadienyl)ruthenium]", "r²SCAN+rVV10": -1.08, "rev-vdW-DF2": -0.83, "optB88-vdW": -1.17}, {"member": "Ru(PhEt)(Et-chd) [(1-ethyl-1,4-cyclohexadiene)(ethylbenzene)ruthenium]", "r²SCAN+rVV10": -1.19, "rev-vdW-DF2": -0.94, "optB88-vdW": -1.35}, {"member": "Ru(chd)(CO)₃ [tricarbonyl(1,3-cyclohexadiene)ruthenium]", "r²SCAN+rVV10": -1.07, "rev-vdW-DF2": -0.64, "optB88-vdW": -1.04}, {"member": "Ru(dmbd)(CO)₃ [tricarbonyl(2,3-dimethylbutadiene)ruthenium]", "r²SCAN+rVV10": -1.71, "rev-vdW-DF2": -1.17, "optB88-vdW": -1.58}, {"member": "RuCp₂ [bis(cyclopentadienyl)ruthenium]", "r²SCAN+rVV10": -0.94, "rev-vdW-DF2": -0.75, "optB88-vdW": -1.03}]}, {"quantity": "the energy of the fastest reaction's top on the layer with one molecule missing, from the reactants, in eV"}]}